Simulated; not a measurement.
{"formula": "Gd8Sn3O8", "space_group": "C2/m", "property": "phonon spectrum", "method": {"name": "harmonic phonons by finite displacements in r²SCAN", "program": "Our DFT code for the forces and phonopy 4.13 for the interpolation, with our own scripts for the force constants and sums", "known_error": "In our tests of r²SCAN, 11 of 136 crystals with a measured structure had an imaginary mode, and in 7 crystals whose lowest mode was at 20i to 73i cm⁻¹, VASP's lay within 9 cm⁻¹ of it."}, "notes": ["The force constants are from frozen waves at 6 distinct wavevectors, on a superlattice that is at least 7 Å across.", "The electrons are smeared by 0.15 eV, which weakens any anomaly that comes from the Fermi surface.", "The zone's boundary is listed only where a wave doubles the cell.", "The k-points can move a metal's low modes far: in our tests a denser mesh raised one by half in one metal, and made a large imaginary one real in another.", "The dispersion's lines are in the reciprocal axes of the conventional cell, and run from Γ up to the wave that doubles the primitive cell. A point with * is interpolated, which is least sure for the lowest branches, and can make a real mode imaginary. On a superlattice under 10 Å across, a low mode with * can be off by half or more, as one was in our test of HfVGe.", "A negative frequency is an imaginary one.", "Wavevectors q are in the reciprocal axes of the conventional cell.", "The values leave out spin–orbit coupling.", "The remaining notes are on the crystal's structure and ground state.", "Without a U, r²SCAN can turn an insulating oxide or halide with moments into a metal.", "r²SCAN can choose the wrong magnetic order in a metal."], "caution": "Some of these results are doubtful; see the notes after them.", "values": {"has_imaginary_modes": true, "most_imaginary_frequency_cm-1": -31, "most_imaginary_at": "q = (1, 0, 1/2)", "highest_frequency_cm-1": 567, "optical_frequencies_at_gamma_cm-1": [17, 50, 54, 56, 60, 64, 79, 80, 82, 87, 88, 89, 91, 94, 97, 101, 102, 104, 112, 115, 119, 119, 123, 130, 134, 144, 156, 160, 179, 191, 220, 245, 250, 315, 346, 357, 359, 363, 365, 370, 378, 378, 389, 392, 415, 427, 437, 440, 457, 467, 498, 512, 530, 547], "frequencies_at_zone_boundary_cm-1": {"q = (1, 0, 1/2)": [-31, 45, 49, 56, 59, 61, 63, 68, 73, 73, 75, 78, 82, 86, 87, 88, 91, 97, 101, 104, 110, 110, 114, 120, 121, 122, 124, 132, 133, 157, 159, 185, 188, 213, 225, 299, 308, 348, 362, 363, 365, 367, 369, 378, 378, 390, 402, 414, 433, 444, 453, 458, 479, 498, 506, 536, 550], "q = (1, 0, 0)": [-15, 40, 46, 55, 57, 59, 67, 73, 74, 77, 78, 80, 83, 84, 86, 88, 90, 93, 105, 105, 108, 112, 112, 114, 122, 122, 126, 132, 135, 150, 167, 183, 188, 217, 221, 295, 309, 348, 362, 363, 364, 366, 373, 379, 385, 389, 406, 414, 421, 447, 454, 458, 480, 498, 505, 537, 550], "q = (0, 0, 1/2)": [20, 26, 28, 30, 34, 50, 51, 67, 71, 73, 74, 79, 84, 86, 88, 89, 101, 102, 102, 104, 109, 111, 113, 119, 120, 126, 126, 138, 146, 154, 157, 182, 189, 228, 245, 247, 313, 346, 358, 358, 360, 368, 377, 378, 386, 389, 399, 415, 421, 430, 444, 457, 474, 498, 508, 532, 547], "q = (1/2, 1/2, 1/2)": [48, 53, 57, 63, 67, 79, 80, 82, 97, 98, 99, 99, 104, 105, 106, 111, 114, 114, 117, 119, 121, 122, 126, 129, 130, 157, 170, 172, 184, 189, 194, 194, 199, 203, 218, 258, 260, 339, 340, 349, 351, 360, 364, 365, 372, 381, 382, 403, 406, 450, 452, 481, 481, 519, 526, 564, 567], "q = (1/2, 1/2, 0)": [49, 50, 58, 62, 73, 75, 80, 83, 94, 97, 97, 100, 104, 107, 108, 112, 113, 115, 117, 118, 119, 123, 126, 129, 131, 157, 169, 174, 183, 189, 193, 197, 199, 201, 218, 258, 259, 340, 340, 348, 351, 364, 365, 367, 368, 381, 382, 403, 404, 449, 454, 478, 485, 521, 523, 563, 567]}, "dispersion_cm-1": {"(ζ, 0, 0)": {"ζ = 0": [0, 0, 0, 17, 50, 54, 56, 60, 64, 79, 80, 82, 87, 88, 89, 91, 94, 97, 101, 102, 104, 112, 115, 119, 119, 123, 130, 134, 144, 156, 160, 179, 191, 220, 245, 250, 315, 346, 357, 359, 363, 365, 370, 378, 378, 389, 392, 415, 427, 437, 440, 457, 467, 498, 512, 530, 547], "ζ = 1/2*": [-9, 27, 30, 48, 48, 54, 66, 68, 69, 74, 79, 81, 82, 86, 88, 88, 95, 98, 102, 103, 104, 109, 112, 120, 120, 126, 129, 137, 141, 152, 159, 181, 190, 217, 231, 277, 311, 347, 361, 361, 362, 366, 372, 378, 383, 389, 398, 415, 425, 442, 447, 457, 473, 498, 507, 534, 548], "ζ = 1": [-15, 40, 46, 55, 57, 59, 67, 73, 74, 77, 78, 80, 83, 84, 86, 88, 90, 93, 105, 105, 108, 112, 112, 114, 122, 122, 126, 132, 135, 150, 167, 183, 188, 217, 221, 295, 309, 348, 362, 363, 364, 366, 373, 379, 385, 389, 406, 414, 421, 447, 454, 458, 480, 498, 505, 537, 550]}, "(0, ζ, 0)": {"ζ = 0": [0, 0, 0, 17, 50, 54, 56, 60, 64, 79, 80, 82, 87, 88, 89, 91, 94, 97, 101, 102, 104, 112, 115, 119, 119, 123, 130, 134, 144, 156, 160, 179, 191, 220, 245, 250, 315, 346, 357, 359, 363, 365, 370, 378, 378, 389, 392, 415, 427, 437, 440, 457, 467, 498, 512, 530, 547], "ζ = 1/2*": [47, 52, 58, 62, 74, 74, 78, 83, 94, 96, 98, 99, 104, 107, 108, 111, 115, 116, 117, 118, 120, 122, 126, 129, 131, 158, 173, 173, 181, 186, 194, 198, 199, 201, 218, 256, 261, 339, 339, 345, 353, 363, 364, 366, 369, 378, 387, 403, 406, 450, 452, 479, 484, 522, 522, 563, 567], "ζ = 1": [-15, 40, 46, 55, 57, 59, 67, 73, 74, 77, 78, 80, 83, 84, 86, 88, 90, 93, 105, 105, 108, 112, 112, 114, 122, 122, 126, 132, 135, 150, 167, 183, 188, 217, 221, 295, 309, 348, 362, 363, 364, 366, 373, 379, 385, 389, 406, 414, 421, 447, 454, 458, 480, 498, 505, 537, 550]}, "(0, 0, ζ)": {"ζ = 0": [0, 0, 0, 17, 50, 54, 56, 60, 64, 79, 80, 82, 87, 88, 89, 91, 94, 97, 101, 102, 104, 112, 115, 119, 119, 123, 130, 134, 144, 156, 160, 179, 191, 220, 245, 250, 315, 346, 357, 359, 363, 365, 370, 378, 378, 389, 392, 415, 427, 437, 440, 457, 467, 498, 512, 530, 547], "ζ = 1/4*": [14, 15, 18, 29, 43, 43, 62, 66, 67, 74, 78, 79, 83, 87, 89, 90, 99, 99, 102, 104, 105, 111, 114, 119, 119, 124, 128, 136, 145, 155, 158, 180, 190, 224, 245, 249, 314, 346, 357, 359, 361, 366, 378, 378, 380, 389, 392, 415, 426, 433, 442, 457, 471, 498, 510, 531, 547], "ζ = 1/2": [20, 26, 28, 30, 34, 50, 51, 67, 71, 73, 74, 79, 84, 86, 88, 89, 101, 102, 102, 104, 109, 111, 113, 119, 120, 126, 126, 138, 146, 154, 157, 182, 189, 228, 245, 247, 313, 346, 358, 358, 360, 368, 377, 378, 386, 389, 399, 415, 421, 430, 444, 457, 474, 498, 508, 532, 547]}}, "density_of_states": {"bin_width_cm-1": 40, "percent_of_modes": [2, 13, 22, 12, 8, 3, 2, 1, 6, 12, 5, 5, 4, 4, 1], "percent_imaginary": 0.3}, "mean_frequency_cm-1": null, "zero_point_energy_meV_per_atom": null, "vibrational_entropy_J_per_K_mol_atoms": null, "isochoric_heat_capacity_J_per_K_mol_atoms": null}, "structure": {"cell": {"a": 14.07, "b": 3.809, "c": 14.999, "beta": 111.19}, "sites": [["Gd", "4i", 0.1214, 0, 0.6476], ["Gd", "4i", 0.2815, 0, 0.9137], ["Gd", "4i", 0.3556, 0, 0.5762], ["Gd", "4i", 0.4483, 0, 0.1782], ["Sn", "2a", 0, 0, 0], ["Sn", "4i", 0.1619, 0, 0.2499], ["O", "4i", 0.1213, 0, 0.7939], ["O", "4i", 0.1685, 0, 0.5118], ["O", "4i", 0.2946, 0, 0.0677], ["O", "4i", 0.471, 0, 0.3672]], "relaxed_in": "r²SCAN", "starting_structure": "a guess, made by putting other elements into another crystal's structure, and relaxing or resizing it with learned potentials"}, "ground_state": {"method": "r²SCAN", "program": "our DFT code", "energy_above_hull_meV_per_atom": 0, "magnetic_order": "antiferromagnetic", "kind_of_order_is_decided_in_this_method": false}, "notes_on_the_results": {"notes": ["The imaginary modes weren't calculated again with more k-points, although too few can make one where the bands are steep.", "There are imaginary modes at 2 of the 6 wavevectors that were calculated. The lowest calculated mode is 31i cm⁻¹ at q = (1, 0, 1/2). It has 68% of its kinetic energy on Sn and 29% on Gd. Sn moves furthest. So in r²SCAN the crystal would distort at 0 K, but that functional can invent such a mode in a magnetic metal. In our test it gave a stable ferromagnet (hcp Co) a mode of about 250i cm⁻¹ in two codes, where PBEsol has a real one at 266 cm⁻¹.", "The sums over the modes don't count as values, since they need every mode to be real. With every imaginary mode, which is 0.3% of all, taken as a real one of the same size, the sums over the zone give a mean frequency of 228 cm⁻¹, a zero-point energy of 42.5 meV per atom, and at 298 K an entropy of 30.9 and a heat capacity of 21.9 J/(K·mol of atoms). The lowest gap in the spectrum runs from 315 to 337 cm⁻¹.", "It's calculated as a metal, without LO–TO splitting, so if the real crystal has a gap, the top of each band of modes may be too low.", "The forces are those of its calculated antiferromagnetic order at 0 K.", "The remaining notes are on the crystal's structure and ground state.", "The magnetic order is undecided, since the lowest states are too close to rank with confidence."]}, "run_times": {"this_property": ["Our DFT code, r²SCAN single point, 164 runs (spin-polarised): from 1.7 min (19 atoms, 168 k-points) to 9.7 min (38 atoms, 84 k-points) on 16 vCPUs (AMD EPYC), summing to 13 h.", "phonopy, phonon spectrum and thermal properties from given force constants (19 atoms): 3 s on 4 vCPUs (Intel Xeon).", "phonopy, phonon density of states from given force constants (19 atoms): 2 s on 4 vCPUs (Intel Xeon).", "phonopy, phonon dispersion from given force constants (19 atoms): 2 s on 4 vCPUs (Intel Xeon).", "Together these used 212 vCPU-hours."]}}